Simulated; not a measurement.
{"property": "nucleation of a metal on a surface: a small cluster, flat against heaped", "metal": "Ag", "atoms": 4, "substrate": "bare RuO₂(110)", "series": ["Ag clusters on bare RuO₂(110), by the number of atoms", "Clusters of 4 atoms on bare RuO₂(110), by the metal", "Clusters of 4 Ag atoms, by the substrate"], "slab": "The slab was cut from the bulk crystal, with 3 trilayers. The lowest is held at the bulk's places. Its cell has 108 atoms. This slab's lowest state is magnetic in r²SCAN+rVV10, and more weakly so in RPBE, which wasn't checked against a measurement.", "method": "Plane-wave PAW DFT, with a dipole correction, a 3×3 k-mesh and 0.15 eV of Gaussian smearing, from which the energies are extrapolated to none. PBEsol (cutoff 510 eV) chose the structures. r²SCAN+rVV10 (570 eV) and RPBE (510 eV) relaxed those again wherever they give a value, with no wider search. All are on r²SCAN+rVV10's lattice. In the DFT code each final energy had a search for lower electronic states with collinear spins, which doesn't try every magnetic order. There is no spin–orbit, zero-point or thermal term, and no vibrations were calculated. The free atom is in each method's lowest state, which needn't be the real atom's.", "search": "The learned potentials PET-MAD-S v1.6.0 and PET-OMat-S v1.0.0 (with D3) and a third one relaxed 450 random, grown and altered starts, and any that split or came within 4.3 Å of its periodic image was dropped. PBEsol at 450 eV on a 2×2 k-mesh shifted off Γ began to relax 14 of their low structures, and went on with 6, of which 4 had the full settings. A potential also chose some of the relaxations' steps, but every structure here ends on DFT's own forces (at most 0.06 eV/Å, or 0.08 in the other relaxed methods).", "definitions": "A cluster is heaped if an atom sits on top of others, or stands over 1.2 Å above one and clearly further from the slab, so an upright one counts. Any other is called flat, and can be tilted, puckered or even three-dimensional. Either may be a saddle. One under which a bond of the slab has parted counts apart, as reacted. Reactions, alloying and defects weren't searched for. But for their difference, the energies are of the lower of flat and heaped, and a positive binding is a gain.", "known_errors": "This method missed our own marks against measurements. In r²SCAN+rVV10, dimers' binding on metals had a median error of 47% (0.09 eV; always guessing the measured median gives 34%), too strong in 6 of 14, with the right sign in 10 of 11 changes over 0.1 eV. Lone atoms' binding, nearly all on metals, had a median error of 26% (0.53 eV; always guessing the measured median gives 15%), too strong in 21 of 26, with the right sign in 48 of 62 changes over 0.1 eV. Whether the flat cluster of six is the lower gave the observed wetting in 50 of 59 pairs, and wrongly said 'wets' in 9 and 'does not wet' in 0, while guessing that metals alone are wetted gets 50. No nitride, silica or passivated face was among these. A search of twice the effort from another seed, on 25 random pairs of this sort, ended over 0.1 eV lower for 8 of 129 structures and as much higher for 1 (by at most 1.2 eV, or 11% of that one's binding against free atoms). It found 6 forms that the first hadn't, and missed 3. With a denser mesh (and a metal one layer thicker) or a wider sheet, the binding per atom of 12 clusters of four against free atoms moved by at most 0.09 eV (2%). Heaped less flat moved by at most 0.11 eV (10% of its mean size), but for one case whose new search missed the lowest heap, by 2.0 eV.", "doubts": ["Some of these results are doubtful; see the notes after them."], "energies_eV": {"heaped less flat, for the whole cluster (positive if flat is lower)": {"PBEsol": 0.37, "r²SCAN+rVV10": 0.48, "RPBE": 0.02}, "binding per atom, against lone adatoms": {"PBEsol": 0.74, "r²SCAN+rVV10": 0.8, "RPBE": 0.51}, "binding of the last atom, against a lone adatom": {"PBEsol": 1.0, "r²SCAN+rVV10": 1.01, "RPBE": 0.37}, "energy per atom over the bulk metal": {"PBEsol": 0.71, "r²SCAN+rVV10": 0.66, "RPBE": 0.5}, "binding per atom, against free atoms": {"PBEsol": 2.38, "r²SCAN+rVV10": 2.51, "RPBE": 1.51}, "binding against two clusters, of 2 and 2 atoms": {"PBEsol": 0.66, "r²SCAN+rVV10": 0.84, "RPBE": 0.3}}, "agreement_on_the_sign": {"heaped less flat, for the whole cluster (positive if flat is lower)": "too close to tell, as a value is within 0.05 eV of zero", "binding per atom, against lone adatoms": "all 3 methods agree"}, "structures_in_PBEsol": {"surface_cell_ang": [[11.25, 0.0], [-4.16, 10.45]], "flat": {"shape": "planar", "raised_atoms": 0, "distances_between_neighbours_ang": [2.58, 2.58, 2.73, 2.73], "each_atom's_nearest_in_the_slab_ang": ["O 2.17", "O 2.17", "O 2.17", "O 2.17"], "heights_over_the_clean_slab's_highest_atom_but_H_ang": [1.3, 1.3, 1.3, 1.3], "largest_move_of_a_slab_atom_but_H_ang": 0.13, "bader_charge_e": 1.04, "atoms'_Hirshfeld_moments_muB": [0.0, 0.0, 0.0, 0.0], "moment_of_the_cell_muB": 3.4, "work_function_eV": 4.64, "binding_within_the_cluster_lifted_off_and_frozen_eV": 4.53, "binding_of_that_frozen_cluster_to_the_slab_eV": 4.98, "distance_to_its_periodic_image_ang": 7.6, "atoms_from_its_middle_ang": ["Ag 1.86 0.30 0.00", "Ag 0.40 -1.83 0.00", "Ag -1.86 -0.30 0.00", "Ag -0.40 1.83 0.00"], "nearest_slab_atoms_ang": ["O 3.02 1.69 -1.19", "O -0.45 -3.43 -1.19", "O -3.02 -1.69 -1.19", "O 0.46 3.43 -1.19", "Ru -1.29 0.87 -2.55", "Ru 1.29 -0.87 -2.55", "O 0.68 1.01 -2.53", "O -0.68 -1.01 -2.53", "O -3.25 0.76 -2.43", "O 3.25 -0.76 -2.43", "O -1.91 2.74 -2.43", "O 1.91 -2.74 -2.43", "Ru -1.77 -2.61 -2.43", "Ru 1.77 2.61 -2.43"]}, "heaped": {"shape": "three-dimensional", "raised_atoms": 1, "distances_between_neighbours_ang": [2.63, 2.66, 2.66, 2.7, 2.72, 3.41], "each_atom's_nearest_in_the_slab_ang": ["O 2.16", "O 2.12", "O 4.58", "O 2.13"], "heights_over_the_clean_slab's_highest_atom_but_H_ang": [1.27, 1.34, 3.29, 1.29], "largest_move_of_a_slab_atom_but_H_ang": 0.24, "bader_charge_e": 1.01, "atoms'_Hirshfeld_moments_muB": [0.0, 0.0, 0.0, 0.0], "moment_of_the_cell_muB": 3.0, "work_function_eV": 4.16, "binding_within_the_cluster_lifted_off_and_frozen_eV": 4.5, "binding_of_that_frozen_cluster_to_the_slab_eV": 4.65, "distance_to_its_periodic_image_ang": 8.0, "atoms_from_its_middle_ang": ["Ag -1.80 0.15 -0.53", "Ag 0.39 -1.46 -0.46", "Ag -0.09 0.34 1.49", "Ag 1.51 0.96 -0.51"], "nearest_slab_atoms_ang": ["O -0.51 -2.93 -1.69", "O 2.90 2.16 -1.58", "O -3.08 -1.13 -1.70", "O 0.58 1.50 -2.97", "O -0.77 -0.51 -3.02", "Ru -1.38 1.38 -3.08", "Ru 1.20 -0.38 -3.05", "O 1.82 -2.25 -2.93", "O -3.35 1.26 -2.94", "O 3.16 -0.26 -2.92", "Ru 1.72 3.09 -2.90", "Ru -1.86 -2.12 -2.92"]}}, "lone_adatom": {"binding_against_the_free_atom_eV": {"PBEsol": 1.64, "r²SCAN+rVV10": 1.71, "RPBE": 1.0}, "in_PBEsol": {"each_atom's_nearest_in_the_slab_ang": ["O 2.15"], "heights_over_the_clean_slab's_highest_atom_but_H_ang": [1.21], "largest_move_of_a_slab_atom_but_H_ang": 0.22, "bader_charge_e": 0.42, "atoms'_Hirshfeld_moments_muB": [0.0], "moment_of_the_cell_muB": 4.8, "work_function_eV": 4.84}}, "free_atom's_unpaired_electrons": {"PBEsol": 1.0, "r²SCAN+rVV10": 1.0, "RPBE": 1.0}, "bulk_metal_cohesive_energy_eV": {"PBEsol": 3.09, "r²SCAN+rVV10": 3.17, "RPBE": 2.02}, "clean_slab_in_PBEsol": {"work_function_eV": 5.39}, "other_runs": "Those of the lone adatom, the clean slab and the other references are in this pair's record of two atoms, and each smaller cluster's in its own.", "notes_on_the_results": {"doubts": ["The clean slab is magnetic in PBEsol, r²SCAN+rVV10 and RPBE, which may be an artefact, and the energies there include whatever of that magnetism the metal quenches."]}, "run_times": ["relaxations with a learned potential, and not DFT, 5 runs (112 atoms): 2 to 24 s each on one shared H100.", "search for a cluster's structures on the learned potential PET-MAD-S v1.6.0 (112 atoms): 750 s on 8 vCPUs (AMD EPYC).", "search for a cluster's structures on the learned potential PET-OMat-S v1.0.0 (112 atoms): 295 s on 8 vCPUs (Intel Xeon).", "PBEsol points of a first look at a cluster, in the DFT code, 5 runs (112 atoms): 103 to 337 s each on 16 vCPUs (AMD EPYC, Intel Xeon).", "PBEsol points of a first look at a cluster (first steps chosen on PET-MAD-S v1.6.0, corrected to them), in the DFT code, 4 runs (112 atoms): 236 to 652 s each on 16 vCPUs (AMD EPYC 9755, Intel Xeon).", "PBEsol points of a first look at a cluster (first steps chosen on PET-OMat-S v1.0.0, corrected to them), in the DFT code, 5 runs (112 atoms): 151 to 404 s each on 16 vCPUs (AMD EPYC, Intel Xeon).", "PBEsol points that relax a cluster, in the DFT code, 3 runs (112 atoms): 151 to 690 s each on 16 vCPUs (AMD EPYC, Intel Xeon).", "PBEsol points that relax a cluster (first steps chosen on PET-MAD-S v1.6.0, corrected to them), in the DFT code (112 atoms): 381 s on 16 vCPUs (AMD EPYC).", "PBEsol points that relax a cluster, with the search for lower states (first steps chosen on PET-MAD-S v1.6.0, corrected to them), in the DFT code, 2 runs (112 atoms): 572 to 830 s each on 32 vCPUs (AMD EPYC).", "PBEsol points that relax a cluster, with the search for lower states, in the DFT code, 2 runs (112 atoms): 794 to 845 s each on 32 vCPUs (AMD EPYC).", "r²SCAN+rVV10 points that relax a cluster, with the search for lower states (first steps chosen on PET-MAD-S v1.6.0, corrected to them), in the DFT code, 2 runs (112 atoms): 696 to 868 s each on 32 vCPUs (AMD EPYC).", "RPBE points that relax a cluster, with the search for lower states (first steps chosen on PET-MAD-S v1.6.0, corrected to them), in the DFT code, 2 runs (112 atoms): 1,168 to 1,683 s each on 32 vCPUs (AMD EPYC, Intel Xeon).", "PBEsol single points of a cluster lifted off its slab, with the search for lower states, in the DFT code, 2 runs (4 atoms): 109 to 129 s each on 8 vCPUs (AMD EPYC 9755, Intel Xeon)."]}